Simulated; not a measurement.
{"material": "P-4m2 AlInAs₂(001) [zincblende (100)] on Pnma SrHfO₃(010)", "family": "junctions of semiconductors and insulators", "design": {"substrate": "SrHfO3", "film": "AlInAs2", "fit": 1}, "method": "One abrupt interface between two stoichiometric slabs in vacuum, at 0 K, with the film strained to the substrate. Indices are on the axes of each space group's standard setting. Each crystal was relaxed beforehand in r²SCAN+rVV10 in VASP. The learned potential PET-MAD ranked its faces and endings, and with D3 chose the arrangement, and but for magnetic metals and some other magnets set the film's thinning and inner displacements and each slab's far face, which DFT holds as they are. r²SCAN+rVV10 in our DFT code (PAW, 480 eV, dipole correction) relaxed up to 6 Å on each side of the interface, and the same atoms of each slab alone, for up to three pairs of endings. The values are those of the pair with the highest work of separation less the cost of its two cuts, which is the potential's less what the bare slabs gain in DFT. A further search with PET-MAD and D3 then tried AlInAs₂(001) with endings that keep alternate atoms of a plane, as on a chessboard. Its best pair of endings was relaxed in the same way, with its next if that was within 0.5 J/m², unless the potential put them over 1.5 J/m² behind the first search's best. They're ranked against single points of the first search's leading pair on that build, whose relaxed bare substrate they use where they share it. In that ranking the cuts' costs are from the bare slabs' DFT energies, with the potential's allowance for one face of a slab having relaxed more than the other. Any lead of under 0.4 J/m² then counts as a tie, as does one against a further pair that rests on the cost of a slab whose two faces are unlike. Band edges are those of the unstrained bulk crystals in HSE06, plus any spin–orbit shift, lined up by the atoms' potentials in each slab's middle, and followed to the interface along any field there. The spin–orbit shifts of SrHfO₃ and AlInAs₂ are from r²SCAN in VASP.", "check_against_measurements": {"summary": "The valence offsets were compared with published measurements on 103 pairs, whatever face was measured, and the conduction offsets on 40, many of them derived from measured gaps. They were 0.91 and 0.93 eV off (root mean square). Half of the valence offsets were within 0.38 eV, but 19 missed by over 1 eV, and the worst by 3.9 eV. Sorted afterwards, those with a face that is said to be made neutral by a partly filled plane, or with a warning of a field, did no better than predicting no change, and those with a gap of over 6 eV were about 1.2 eV off. The work and the dipole are unchecked. About a fifth of the library was added after this comparison: most of its magnets, ordered alloys and semimetals, every crystal of over 24 atoms, and those with Pr, Nd or a noble gas.", "properties": {"valence offset": {"bar": "missed, with a mean error in a change of 0.92 eV, against a bar of 0.35 and 1.76 for predicting no change", "least_change_taken_as_resolved": "0.95 eV"}, "conduction offset": {"bar": "missed, with a mean error in a change of 0.70 eV, against a bar of 0.35 and 1.42 for predicting no change", "least_change_taken_as_resolved": "0.95 eV"}}}, "warnings": ["Under this face, AlInAs₂'s ordered cell has planes with unlike shares of In and Al, where a random alloy's are alike. So its bare levels and the values belong to this ordering and ending, and needn't be the alloy's.", "AlInAs₂ is a small ordered cell, which stands for a crystal whose mixed atoms are usually disordered. Its gap and band edges may differ from a random one's by a few tenths of an eV.", "Nothing tests how far the two crystals would react in time, or whether this interface could be grown. Other faces, endings or oxygen contents can give very different values."], "caution": "Some of these results are doubtful; see the notes after them.", "substrate": {"formula": "SrHfO3", "space_group": "Pnma", "lattice_lengths_A": [5.779, 8.146, 5.761], "face": "(010)", "cells_in_the_ending": 1, "outer_planes_before_relaxing": "Hf₂O₂, O₂ at 0.6 Å, Sr₂O₂ at 2.3 Å", "on_the_relaxed_bare_face": "each element's outermost atom lies at a depth of 0.0 Å for O, 0.3 Å for Hf and 2.1 Å for Sr", "hse06_gap_eV": 5.74, "r2scan_rvv10_gap_without_spin_orbit_coupling_eV": 4.76, "spin_orbit_coupling_included": true, "bare_ionisation_energy_eV": 6.78, "bare_electron_affinity_eV": 1.04}, "film": {"formula": "AlInAs2", "space_group": "P-4m2", "lattice_lengths_A": [4.14, 4.14, 5.898], "face": "(001)", "cells_in_the_ending": 2, "outer_planes_before_relaxing": "Al, As₂ at 1.3 Å, In₂ at 2.9 Å", "on_the_relaxed_bare_face": "each element's outermost atom lies at a depth of 0.0 Å for Al, 0.0 Å for As and 1.7 Å for In", "note": "The lattice lengths are the unstrained crystal's, and the bare levels the strained film's.", "hse06_gap_eV": 1.4, "r2scan_rvv10_gap_without_spin_orbit_coupling_eV": 1.22, "spin_orbit_coupling_included": true, "bare_ionisation_energy_eV": 5.07, "bare_electron_affinity_eV": 3.67}, "fit": "2 cells of AlInAs₂(001) on 1 of SrHfO₃(010), with [110] along [001], in 33.3 Å² and 82 atoms; the film is strained by −1.3% and −1.6% in the plane and +1.6% along its normal", "values": {"valence_offset_eV": 2.7, "conduction_offset_eV": -1.65, "work_of_separation_J_per_m2": 1.76, "shortest_distance_across_A": 1.76, "interface_dipole_eV": 0.99, "alignment": "straddling (type I), with the lower conduction edge in AlInAs₂ and the higher valence edge in AlInAs₂"}, "standard_errors": {"work_of_separation_J_per_m2": 0.27, "valence_offset_eV": 0.21, "conduction_offset_eV": 0.21, "interface_dipole_eV": 0.99, "shortest_distance_across_A": 0.18}, "definitions": {"valence_offset_eV": "The film's valence edge less the substrate's.", "conduction_offset_eV": "The film's conduction edge less the substrate's.", "work_of_separation_J_per_m2": "The energy to part the interface into two relaxed slabs, with the film still strained.", "shortest_distance_across_A": "The shortest distance between an atom of the substrate and one of the film.", "interface_dipole_eV": "How far joining raises the film's levels against the substrate's, from where a common vacuum level puts them.", "standard_errors": "Rough allowances for tied endings, a field in a slab, charge in r²SCAN's bands or a semimetal's gap on the k-mesh. They aren't statistical, and leave out the method's own error."}, "search": ["the learned potential PET-MAD, with D3's dispersion, relaxed 32 placings of 2 pairs of endings in its first search and 48 more in its further one, and has a work of separation of 1.80 J/m² for the reported placing", "SrHfO₃ ends, before relaxing and in one cell of its face, in Hf₂O₂, O₂ at 0.6 Å, Sr₂O₂ at 2.3 Å", "AlInAs₂(001) is made neutral by a partly filled outer plane, and ends, before relaxing and in 2 cells of its face, in Al, As₂ at 1.3 Å, In₂ at 2.9 Å", "AlInAs₂'s indices are on its ordered cell's axes, and its (001) is the (100) face of its parent zincblende"], "other_endings": ["in the same DFT with SrHfO₃ ending in Sr₂O₂, Hf₂O₂ at 1.9 Å, O₂ at 2.3 Å, which ranks 0.24 J/m² behind: valence offset +3.13 eV, conduction offset −1.22 eV, dipole +2.96 eV and work of separation 1.53 J/m², with a bare ionisation energy of 5.24 eV for SrHfO₃ and Al–O nearest across (its joined cell's furthest atom, of Al, moved 0.60 Å; less sure, for a rearranged bare slab)", "in the same functional, on the earlier build, with AlInAs₂ ending in In, As₂ at 1.6 Å, Al₂ at 2.9 Å, which ranks 0.38 J/m² behind: valence offset +2.38 eV, conduction offset −1.97 eV, dipole +0.38 eV and work of separation 1.23 J/m², with a bare ionisation energy of 4.81 eV for AlInAs₂ and In–O nearest across (its joined cell's furthest atom, of In, moved 1.05 Å; less sure, for a rearranged bare slab)", "in the same functional, on the earlier build, with SrHfO₃ ending in Sr₂O₂, Hf₂O₂ at 1.9 Å, O₂ at 2.3 Å and AlInAs₂ ending in In, As₂ at 1.6 Å, Al₂ at 2.9 Å, which ranks 0.59 J/m² behind: valence offset +2.68 eV, conduction offset −1.66 eV, dipole +2.22 eV and work of separation 1.02 J/m², with a bare ionisation energy of 5.27 eV for SrHfO₃, a bare ionisation energy of 4.81 eV for AlInAs₂ and In–O nearest across (its joined cell's furthest atom, of In, moved 0.92 Å; less sure, for a rearranged bare slab)", "in the potential alone with SrHfO₃ ending in Sr₂O₂, Hf₂O₂ at 1.9 Å, O₂ at 2.3 Å and AlInAs₂ ending in As, In₂ at 1.6 Å, from a further search, which ranks 1.07 J/m² behind there; it didn't go on to DFT"], "bonding": "shortest distance across 1.76 Å (Al–O, the film's atom first); contacts within 1.17 times their covalent radii and 0.7 Å of both atoms' shortest: Al–O 3.0 per nm² at 1.76 Å, As–Hf 6.0 per nm² at 2.91 Å", "structure": {"cell_A": [[5.761, 0.0, 0.0], [0.0, 5.779, 0.0], [0.0, 0.0, 56.0]], "symbols": "Sr Sr O O O O Hf Hf O O Sr Sr O O O O Hf Hf O O Sr Sr O O O O Hf Hf O O Sr Sr O O O O Hf Hf O O Sr Sr O O O O Hf Hf O O Al As As In In As As Al Al As As In In As As Al Al As As In In As As Al Al As As In In As As Al", "substrate_atoms": 50, "positions_from_the_learned_potential_A": [[3.0, 0.22, 6.92], [5.65, 3.11, 6.92], [3.24, 2.73, 6.78], [5.4, 5.62, 6.78], [1.18, 1.71, 8.54], [1.71, 4.6, 8.54], [0.01, 0.02, 8.78], [2.87, 2.91, 8.78], [4.58, 4.08, 9.06], [4.07, 1.19, 9.06], [2.9, 5.63, 10.87], [5.74, 2.74, 10.88], [2.5, 2.99, 10.86], [0.39, 0.1, 10.86], [4.14, 1.26, 12.6], [4.5, 4.15, 12.6], [2.88, 2.89, 12.89], [0.0, 0.0, 12.89], [1.62, 4.52, 13.18], [1.26, 1.63, 13.18], [2.85, 0.14, 14.93], [0.03, 3.03, 14.93], [3.27, 2.81, 14.93], [5.37, 5.7, 14.93], [1.26, 1.63, 16.67], [1.62, 4.52, 16.67], [0.0, 0.0, 16.96], [2.88, 2.89, 16.96], [4.5, 4.15, 17.25], [4.14, 1.26, 17.25], [2.91, 5.64, 19.0], [5.73, 2.75, 19.0], [2.49, 2.97, 19.0], [0.39, 0.08, 19.0], [4.13, 1.25, 20.83], [4.51, 4.15, 20.69], [2.87, 2.89, 21.03], [0.01, 5.75, 21.03], [1.65, 4.55, 21.24], [1.25, 1.64, 21.36], [2.89, 5.77, 23.09], [0.0, 2.97, 23.12], [3.25, 3.1, 23.07], [5.41, 5.53, 23.07], [1.45, 1.45, 24.63], [1.46, 4.35, 24.8], [0.05, 0.07, 25.03], [2.85, 2.84, 25.03], [4.34, 4.33, 25.53], [4.33, 1.45, 24.94], [1.45, 1.44, 49.22], [3.09, 5.59, 49.22], [5.6, 3.07, 49.22], [1.46, 4.33, 47.52], [4.34, 1.44, 47.52], [0.02, 5.78, 45.87], [2.9, 2.89, 45.87], [1.46, 1.44, 44.51], [4.34, 4.33, 44.51], [2.9, 0.0, 43.14], [0.02, 2.89, 43.14], [1.46, 4.33, 41.52], [4.34, 1.44, 41.52], [0.02, 5.78, 39.89], [2.9, 2.89, 39.89], [1.46, 1.44, 38.52], [4.34, 4.33, 38.52], [2.9, 0.0, 37.15], [0.02, 2.89, 37.15], [1.46, 4.33, 35.53], [4.34, 1.44, 35.53], [0.02, 5.78, 33.9], [2.9, 2.89, 33.9], [1.46, 1.44, 32.53], [4.34, 4.33, 32.53], [2.91, 5.78, 31.17], [0.01, 2.89, 31.17], [1.46, 4.34, 29.55], [4.34, 1.45, 29.53], [0.2, 0.17, 27.92], [2.72, 2.73, 27.92], [4.34, 4.33, 27.28]], "relaxed_positions_A": [[3.0, 0.22, 6.92], [5.65, 3.11, 6.92], [3.24, 2.73, 6.78], [5.4, 5.62, 6.78], [1.18, 1.71, 8.54], [1.71, 4.6, 8.54], [0.01, 0.02, 8.78], [2.87, 2.91, 8.78], [4.58, 4.08, 9.06], [4.07, 1.19, 9.06], [2.9, 5.63, 10.87], [5.74, 2.74, 10.88], [2.5, 2.99, 10.86], [0.39, 0.1, 10.86], [4.14, 1.26, 12.6], [4.5, 4.15, 12.6], [2.88, 2.89, 12.89], [0.0, 0.0, 12.89], [1.62, 4.52, 13.18], [1.26, 1.63, 13.18], [2.85, 0.14, 14.93], [0.03, 3.03, 14.93], [3.27, 2.81, 14.93], [5.37, 5.7, 14.93], [1.26, 1.63, 16.67], [1.62, 4.52, 16.67], [0.0, 0.0, 16.96], [2.88, 2.89, 16.96], [4.5, 4.15, 17.25], [4.14, 1.26, 17.25], [2.91, 5.64, 19.0], [5.73, 2.75, 19.0], [2.49, 2.97, 19.0], [0.39, 0.08, 19.0], [4.14, 1.26, 20.82], [4.5, 4.15, 20.69], [2.87, 2.89, 21.03], [0.01, 5.75, 21.03], [1.64, 4.54, 21.24], [1.26, 1.63, 21.36], [2.89, 5.78, 23.09], [-0.0, 2.97, 23.12], [3.25, 3.1, 23.07], [5.4, 5.54, 23.07], [1.45, 1.46, 24.62], [1.46, 4.35, 24.81], [0.05, 0.07, 25.03], [2.85, 2.85, 25.03], [4.34, 4.34, 25.53], [4.34, 1.46, 24.96], [1.45, 1.44, 49.24], [3.09, 5.6, 49.24], [5.59, 3.08, 49.24], [1.46, 4.34, 47.54], [4.34, 1.45, 47.54], [0.02, 5.78, 45.89], [2.9, 2.89, 45.89], [1.46, 1.45, 44.54], [4.34, 4.34, 44.54], [2.9, 0.01, 43.16], [0.02, 2.9, 43.16], [1.46, 4.34, 41.54], [4.34, 1.45, 41.54], [0.02, 5.78, 39.92], [2.9, 2.89, 39.92], [1.46, 1.45, 38.55], [4.34, 4.34, 38.55], [2.9, 0.01, 37.17], [0.02, 2.9, 37.17], [1.46, 4.34, 35.55], [4.34, 1.45, 35.55], [0.02, 5.78, 33.93], [2.9, 2.89, 33.93], [1.46, 1.45, 32.56], [4.34, 4.34, 32.56], [2.91, 5.78, 31.19], [0.01, 2.9, 31.19], [1.46, 4.34, 29.57], [4.34, 1.45, 29.55], [0.2, 0.17, 27.93], [2.72, 2.73, 27.93], [4.34, 4.34, 27.29]], "largest_force_eV_per_A": 0.069}, "notes_on_the_results": {"warnings": ["AlInAs₂'s bare levels, and so the dipole, are those of its partly filled plane, and may be far from a real surface's. So may the line-up, where the crystals hardly bond.", "Alone, the slab of AlInAs₂ has rearranged, moving an atom of Al by 1.3 Å, much as in the joined cell. Its bare levels are that slab's, and the work is measured against it.", "Another arrangement ties with the reported one, so its values could have come first.", "The comparison with measurements was made on an earlier build than this pair's runs, and wasn't repeated on theirs."]}, "run_times": ["structure search with the learned potential PET-MAD and D3 (82 atoms): 184 s on 16 vCPUs (AMD EPYC).", "r²SCAN+rVV10 potentials and edges of a bulk crystal in our DFT code, 2 runs (4 to 20 atoms): 4 to 13 s each on 16 vCPUs (AMD EPYC).", "HSE06 band edges of a bulk crystal in our DFT code (20 atoms): 32 s on 60 vCPUs (AMD EPYC).", "HSE06 band edges of a bulk crystal in our DFT code (4 atoms): 7 s on 16 vCPUs (AMD EPYC).", "r²SCAN+rVV10 relaxation of a slab in our DFT code, 5 runs (32 to 82 atoms): 46 to 1,186 s each on 16 vCPUs (AMD EPYC, Intel Xeon).", "r²SCAN+rVV10 single point of a slab in our DFT code, 5 runs (32 to 82 atoms): 28 to 119 s each on 16 vCPUs (AMD EPYC, Intel Xeon).", "structure search with the learned potential PET-MAD and D3 (82 atoms): 200 s on 16 vCPUs (AMD EPYC).", "r²SCAN+rVV10 single point of a slab in our DFT code, 7 runs (32 to 82 atoms): 23 to 178 s each on 8 vCPUs (AMD EPYC).", "potentials and band edges of a bulk crystal in our DFT code, in r²SCAN+rVV10, 2 runs (4 to 20 atoms): 7 to 10 s each on 16 vCPUs (AMD EPYC, Intel Xeon).", "r²SCAN+rVV10 relaxation of a slab in our DFT code, 3 runs (50 to 82 atoms): 45 to 273 s each on 16 vCPUs (AMD EPYC).", "r²SCAN+rVV10 relaxation of a slab in our DFT code (32 atoms): 247 s on 8 vCPUs (Intel Xeon).", "energies of bare slabs, with their faces cut and relaxed, in the learned potential PET-MAD with D3, 2 runs (32 to 50 atoms): 31 to 33 s each on 4 vCPUs (Intel Xeon).", "HSE06 band edges of SrHfO₃, at listed points and over the zone, in our DFT code (20 atoms): 21 s on 16 vCPUs (AMD EPYC).", "HSE06 band edges of AlInAs₂, at listed points and over the zone, in our DFT code (4 atoms): 10 s on 16 vCPUs (AMD EPYC)."]}